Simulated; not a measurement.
{"material": "P4/ncc Sr₃SiO₅(101) on P6₃mc InN(0001)A", "family": "junctions of semiconductors and insulators", "design": {"substrate": "InN", "film": "Sr3SiO5", "fit": 1}, "method": "One abrupt interface between two stoichiometric slabs in vacuum, at 0 K, with the film strained to the substrate. Indices are on the axes of each space group's standard setting. Each crystal was relaxed beforehand in r²SCAN+rVV10 in VASP. The learned potential PET-MAD ranked its faces and endings, and with D3 chose the arrangement, and but for magnetic metals and some other magnets set the film's thinning and inner displacements and each slab's far face, which DFT holds as they are. r²SCAN+rVV10 in our DFT code (PAW, 480 eV, dipole correction) relaxed up to 6 Å on each side of the interface, and the same atoms of each slab alone, for up to three pairs of endings. The values are those of the pair with the highest work of separation less the cost of its two cuts, which is the potential's less what the bare slabs gain in DFT. Band edges are those of the unstrained bulk crystals in HSE06, plus any spin–orbit shift, lined up by the atoms' potentials in each slab's middle, and followed to the interface along any field there. The spin–orbit shifts of InN are HSE06's own, on that build. They're how far the whole zone's edges move, against the mean potential, when the coupling is turned on. The spin–orbit shifts of Sr₃SiO₅ are from r²SCAN in VASP. A bare slab's levels follow its field only until a band edge reaches the Fermi level, but the dipole follows it all the way, as the joined cell's levels do.", "check_against_measurements": {"summary": "The valence offsets were compared with published measurements on 103 pairs, whatever face was measured, and the conduction offsets on 40, many of them derived from measured gaps. They were 0.91 and 0.93 eV off (root mean square). Half of the valence offsets were within 0.38 eV, but 19 missed by over 1 eV, and the worst by 3.9 eV. Sorted afterwards, those with a face that is said to be made neutral by a partly filled plane, or with a warning of a field, did no better than predicting no change, and those with a gap of over 6 eV were about 1.2 eV off. The work and the dipole are unchecked. About a fifth of the library was added after this comparison: most of its magnets, ordered alloys and semimetals, every crystal of over 24 atoms, and those with Pr, Nd or a noble gas.", "properties": {"valence offset": {"bar": "missed, with a mean error in a change of 0.92 eV, against a bar of 0.35 and 1.76 for predicting no change", "least_change_taken_as_resolved": "0.95 eV"}, "conduction offset": {"bar": "missed, with a mean error in a change of 0.70 eV, against a bar of 0.35 and 1.42 for predicting no change", "least_change_taken_as_resolved": "0.95 eV"}}}, "warnings": ["Only those faces of Sr₃SiO₅ that have small cells were tried, so it may have one of lower energy.", "Nothing tests how far the two crystals would react in time, or whether this interface could be grown. Other faces, endings or oxygen contents can give very different values."], "caution": "Some of these results are doubtful; see the notes after them.", "substrate": {"formula": "InN", "space_group": "P6_3mc", "lattice_lengths_A": [3.54, 3.54, 5.723], "face": "(0001)A", "cells_in_the_ending": 4, "outer_planes_before_relaxing": "N, In₄ at 2.2 Å, N₄ at 2.9 Å", "on_the_relaxed_bare_face": "each element's outermost atom lies at a depth of 0.0 Å for N and 1.2 Å for In", "hse06_gap_eV": 0.68, "r2scan_rvv10_gap_without_spin_orbit_coupling_eV": 0.04, "spin_orbit_coupling_included": true, "bare_ionisation_energy_eV": null, "bare_electron_affinity_eV": null}, "film": {"formula": "Sr3SiO5", "space_group": "P4/ncc", "lattice_lengths_A": [6.902, 6.902, 10.787], "face": "(101)", "cells_in_the_ending": 1, "outer_planes_before_relaxing": "O₃, Sr₂O at 1.1 Å, Sr₂Si₂O₂ at 1.4 Å, Sr₂O at 1.8 Å (the cut goes through a plane of O₄, and leaves it partly filled, with O₃)", "on_the_relaxed_bare_face": "each element's outermost atom lies at a depth of 0.0 Å for O, 0.5 Å for Sr and 1.1 Å for Si", "note": "The lattice lengths are the unstrained crystal's, and the bare levels the strained film's.", "hse06_gap_eV": 5.61, "r2scan_rvv10_gap_without_spin_orbit_coupling_eV": 4.64, "spin_orbit_coupling_included": true, "bare_ionisation_energy_eV": 5.79, "bare_electron_affinity_eV": 0.18}, "fit": "1 cell of Sr₃SiO₅(101) on 8 of InN(0001)A, with [010] along [11-20], in 86.8 Å² and 254 atoms; the film is strained by +2.6% and −4.2% in the plane and +0.7% along its normal", "values": {"valence_offset_eV": -0.63, "conduction_offset_eV": 4.29, "work_of_separation_J_per_m2": 1.77, "shortest_distance_across_A": 2.07, "interface_dipole_eV": -1.15, "alignment": "straddling (type I), with the lower conduction edge in InN and the higher valence edge in InN"}, "standard_errors": {}, "definitions": {"valence_offset_eV": "The film's valence edge less the substrate's.", "conduction_offset_eV": "The film's conduction edge less the substrate's.", "work_of_separation_J_per_m2": "The energy to part the interface into two relaxed slabs, with the film still strained.", "shortest_distance_across_A": "The shortest distance between an atom of the substrate and one of the film.", "interface_dipole_eV": "How far joining raises the film's levels against the substrate's, from where a common vacuum level puts them."}, "search": ["the learned potential PET-MAD, with D3's dispersion, relaxed 64 placings of 4 pairs of endings, and has a work of separation of 1.78 J/m² for this one", "InN(0001)A is made neutral by a partly filled outer plane, and ends, before relaxing and in 4 cells of its face, in N, In₄ at 2.2 Å, N₄ at 2.9 Å", "Sr₃SiO₅ ends, before relaxing and in one cell of its face, in O₃, Sr₂O at 1.1 Å, Sr₂Si₂O₂ at 1.4 Å, Sr₂O at 1.8 Å (the cut goes through a plane of O₄, and leaves it partly filled, with O₃)"], "other_endings": ["in the same DFT with Sr₃SiO₅ ending in O₂, O at 0.5 Å, Sr₂O at 1.2 Å, Sr₂Si₂O₂ at 1.6 Å (the cut goes through a plane of O₄, and leaves it partly filled, with O₂), which ranks 0.06 J/m² behind: valence offset −0.81 eV, conduction offset +4.12 eV, dipole −1.38 eV and work of separation 1.80 J/m², with a bare ionisation energy of 5.73 eV for Sr₃SiO₅ and O–In nearest across (its joined cell's furthest atom, of N, moved 2.08 Å; less sure, for a rearranged joined cell and a rearranged bare slab)", "in the same DFT with InN ending in In₃, N₄ at 0.7 Å, In₄ at 2.9 Å, which ranks 0.37 J/m² behind: valence offset −0.43 eV, conduction offset +4.50 eV, dipole +0.36 eV and work of separation 1.72 J/m², with O–In nearest across (its joined cell's furthest atom, of Sr, moved 1.77 Å; less sure, for a field in a slab, next to no gap in the joined cell, states deep in a bare slab's gap, a rearranged joined cell, a rearranged bare slab and the start of a reaction or of mixing)"], "bonding": "shortest distance across 2.07 Å (O–In, the film's atom first); contacts within 1.17 times their covalent radii and 0.7 Å of both atoms' shortest: O–In 3.5 per nm² at 2.07–2.28 Å, Sr–N 6.9 per nm² at 2.56–2.75 Å", "structure": {"cell_A": [[7.081, 0.0, 0.0], [0.0, 12.264, 0.0], [0.0, 0.0, 56.0]], "symbols": "N N N In In In In N N N N In In In In N N N N In In In In N N N N In In In In N N N N In In In In N N N N In In In In N N N N In In In In N N N N In In In In N N N N In In In In N N N N In In In In N N N N In In In In N N N N In In In In N N N N In In In In N N N N In In In In N N N N In In In In N N N N In In In In N O O O Sr Sr O O Sr Si Si Sr O O Sr Sr O O O O O O Sr Sr O O Sr Si Si Sr O O Sr Sr O O O O O O Sr Sr O O Sr Si Si Sr O O Sr Sr O O O O O O Sr Sr O O Sr Si Si Sr O O Sr Sr O O O O O O Sr Sr O O Sr Si Si Sr O O Sr Sr O O O O O O Sr Sr O O Sr Si Si Sr O O Sr Sr O O O O O O Sr Sr O O Sr Si Si Sr O O Sr Sr O O O", "substrate_atoms": 128, "positions_from_the_learned_potential_A": [[1.8, 5.08, 6.81], [3.54, 2.08, 6.8], [5.28, 5.09, 6.8], [5.12, 0.9, 7.42], [3.54, 4.08, 7.38], [1.97, 0.91, 7.42], [7.08, 4.3, 7.42], [5.32, 1.03, 9.57], [3.54, 4.09, 9.6], [1.76, 1.03, 9.57], [0.0, 4.07, 9.57], [1.79, 5.1, 10.25], [3.54, 2.06, 10.25], [5.29, 5.1, 10.25], [0.0, 2.04, 10.27], [1.77, 5.11, 12.42], [3.54, 2.04, 12.42], [5.31, 5.11, 12.42], [7.08, 2.04, 12.42], [5.31, 1.02, 13.12], [3.54, 4.09, 13.12], [1.77, 1.02, 13.12], [7.08, 4.09, 13.12], [5.31, 1.02, 15.28], [3.54, 4.09, 15.28], [1.77, 1.02, 15.28], [7.08, 4.09, 15.28], [1.77, 5.11, 15.98], [3.54, 2.04, 15.98], [5.31, 5.11, 15.98], [7.08, 2.04, 15.98], [1.77, 5.11, 18.14], [3.54, 2.04, 18.14], [5.31, 5.11, 18.14], [7.08, 2.04, 18.14], [5.31, 1.02, 18.84], [3.54, 4.09, 18.84], [1.77, 1.02, 18.84], [7.08, 4.09, 18.84], [5.31, 1.02, 21.01], [3.54, 4.09, 21.01], [1.77, 1.02, 21.01], [7.08, 4.09, 21.01], [1.77, 5.11, 21.7], [3.54, 2.04, 21.7], [5.31, 5.11, 21.7], [7.08, 2.04, 21.7], [1.77, 5.14, 23.88], [3.58, 2.05, 23.88], [5.34, 5.12, 23.82], [7.04, 2.02, 23.86], [5.31, 1.03, 24.72], [3.57, 4.12, 24.5], [1.77, 1.08, 24.47], [0.0, 4.07, 24.5], [5.29, 1.01, 26.97], [3.65, 4.19, 26.64], [1.8, 1.03, 26.64], [7.07, 4.0, 26.63], [1.76, 4.95, 27.39], [3.45, 2.21, 27.44], [5.43, 5.15, 27.32], [0.16, 2.06, 27.63], [1.89, 3.15, 28.82], [5.34, 11.22, 6.81], [0.0, 8.21, 6.8], [1.74, 11.22, 6.8], [1.58, 7.03, 7.42], [0.0, 10.22, 7.38], [5.51, 7.04, 7.42], [3.54, 10.44, 7.42], [1.78, 7.16, 9.57], [7.08, 10.22, 9.6], [5.3, 7.16, 9.57], [3.54, 10.2, 9.57], [5.33, 11.23, 10.25], [0.0, 8.2, 10.25], [1.75, 11.23, 10.25], [3.54, 8.17, 10.27], [5.31, 11.24, 12.42], [-0.0, 8.18, 12.42], [1.77, 11.24, 12.42], [3.54, 8.18, 12.42], [1.77, 7.15, 13.12], [7.08, 10.22, 13.12], [5.31, 7.15, 13.12], [3.54, 10.22, 13.12], [1.77, 7.15, 15.28], [7.08, 10.22, 15.28], [5.31, 7.15, 15.28], [3.54, 10.22, 15.28], [5.31, 11.24, 15.98], [-0.0, 8.18, 15.98], [1.77, 11.24, 15.98], [3.54, 8.18, 15.98], [5.31, 11.24, 18.14], [-0.0, 8.18, 18.14], [1.77, 11.24, 18.14], [3.54, 8.18, 18.14], [1.77, 7.15, 18.84], [7.08, 10.22, 18.84], [5.31, 7.15, 18.84], [3.54, 10.22, 18.84], [1.77, 7.15, 21.01], [7.08, 10.22, 21.01], [5.31, 7.15, 21.01], [3.54, 10.22, 21.01], [5.31, 11.24, 21.7], [-0.0, 8.18, 21.7], [1.77, 11.24, 21.7], [3.54, 8.18, 21.7], [5.29, 11.28, 23.87], [0.02, 8.16, 23.86], [1.78, 11.25, 23.88], [3.51, 8.13, 23.86], [1.75, 7.15, 24.7], [7.05, 10.21, 24.44], [5.3, 7.15, 24.53], [3.56, 10.17, 24.47], [1.72, 7.16, 26.94], [7.07, 10.26, 26.61], [5.32, 7.16, 26.65], [3.5, 10.15, 26.65], [5.25, 11.1, 27.48], [6.95, 8.29, 27.5], [1.78, 11.25, 26.84], [3.67, 8.15, 27.62], [5.35, 9.32, 28.86], [0.1, 2.17, 49.03], [2.27, 4.68, 49.2], [3.64, 8.9, 48.92], [3.48, 11.46, 48.41], [0.19, 5.32, 48.68], [1.26, 7.52, 48.3], [4.65, 1.31, 48.51], [6.05, 8.79, 47.98], [2.22, 8.82, 48.09], [5.81, 2.45, 48.2], [2.47, 2.68, 48.25], [1.29, 10.16, 48.35], [5.19, 3.95, 48.17], [3.64, 6.08, 48.13], [0.09, 12.21, 47.73], [6.28, 2.09, 46.65], [5.71, 6.79, 46.93], [2.7, 8.74, 46.52], [5.14, 10.89, 46.74], [2.18, 0.28, 46.69], [0.9, 4.66, 46.34], [4.37, 1.11, 45.59], [0.89, 7.17, 45.61], [2.96, 3.08, 45.64], [6.76, 9.31, 45.4], [5.59, 4.43, 45.53], [5.76, 10.58, 45.25], [2.13, 4.44, 45.3], [2.09, 10.56, 45.07], [3.15, 5.7, 45.44], [6.61, 11.9, 44.84], [4.35, 7.73, 44.92], [0.79, 1.75, 44.87], [4.66, 10.23, 44.09], [5.71, 2.54, 43.92], [1.48, 4.25, 43.8], [6.42, 6.5, 43.77], [2.19, 8.21, 43.64], [3.24, 0.53, 43.47], [3.49, 2.96, 42.68], [7.04, 9.07, 42.69], [1.41, 11.0, 42.68], [4.59, 5.08, 42.36], [5.73, 0.18, 42.42], [2.15, 0.14, 42.31], [5.69, 6.27, 42.32], [2.19, 6.23, 42.22], [1.05, 1.32, 42.28], [4.95, 7.66, 41.96], [3.5, 9.6, 41.95], [7.03, 3.45, 41.96], [6.78, 5.88, 41.16], [5.73, 10.46, 40.99], [2.87, 12.17, 40.87], [5.02, 2.15, 40.84], [2.17, 3.86, 40.72], [1.12, 8.44, 40.55], [4.4, 4.72, 39.76], [0.87, 10.87, 39.75], [2.95, 6.65, 39.75], [6.85, 0.72, 39.43], [5.71, 8.09, 39.49], [5.75, 1.92, 39.4], [2.21, 8.05, 39.39], [2.16, 1.88, 39.3], [3.31, 9.24, 39.35], [6.49, 3.31, 39.03], [4.41, 11.36, 39.03], [0.86, 5.24, 39.02], [4.66, 1.53, 38.24], [5.71, 6.1, 38.07], [1.48, 7.82, 37.94], [6.42, 10.06, 37.91], [2.19, 11.77, 37.79], [3.24, 4.09, 37.62], [3.49, 6.52, 36.83], [7.04, 0.37, 36.84], [1.41, 2.3, 36.82], [4.59, 8.64, 36.5], [5.73, 3.74, 36.56], [2.15, 3.7, 36.46], [5.69, 9.83, 36.47], [2.19, 9.79, 36.37], [1.05, 4.89, 36.42], [4.95, 11.23, 36.11], [3.5, 0.89, 36.09], [7.03, 7.01, 36.1], [6.78, 9.44, 35.31], [5.73, 1.75, 35.14], [2.87, 3.46, 35.01], [5.02, 5.71, 34.99], [2.16, 7.49, 34.94], [1.08, 12.0, 34.52], [4.36, 8.27, 33.9], [0.84, 2.21, 33.88], [3.04, 10.32, 33.96], [6.71, 4.27, 33.41], [5.64, 11.68, 33.68], [5.72, 5.55, 33.51], [2.26, 11.65, 33.45], [2.07, 5.5, 33.39], [3.28, 0.65, 33.42], [6.56, 6.92, 33.25], [4.46, 2.78, 33.18], [0.89, 8.88, 33.21], [4.54, 5.38, 32.4], [5.72, 9.66, 32.18], [1.71, 11.32, 31.93], [6.36, 1.23, 32.15], [2.19, 3.22, 32.04], [2.87, 7.91, 31.99], [3.7, 10.01, 30.83], [0.14, 3.91, 30.68], [1.36, 5.99, 30.94], [4.69, 12.16, 30.49], [5.81, 7.29, 30.65], [2.14, 7.38, 30.62], [5.71, 1.15, 30.65], [2.41, 1.31, 30.7], [1.11, 8.56, 30.18], [4.87, 2.53, 30.48], [3.55, 4.57, 30.24], [6.96, 10.65, 30.34], [7.01, 0.97, 29.65], [5.74, 5.29, 29.36], [3.36, 7.14, 29.57]], "relaxed_positions_A": [[1.8, 5.08, 6.81], [3.54, 2.08, 6.8], [5.28, 5.09, 6.8], [5.12, 0.9, 7.42], [3.54, 4.08, 7.38], [1.97, 0.91, 7.42], [7.08, 4.3, 7.42], [5.32, 1.03, 9.57], [3.54, 4.09, 9.6], [1.76, 1.03, 9.57], [0.0, 4.07, 9.57], [1.79, 5.1, 10.25], [3.54, 2.06, 10.25], [5.29, 5.1, 10.25], [0.0, 2.04, 10.27], [1.77, 5.11, 12.42], [3.54, 2.04, 12.42], [5.31, 5.11, 12.42], [7.08, 2.04, 12.42], [5.31, 1.02, 13.12], [3.54, 4.09, 13.12], [1.77, 1.02, 13.12], [7.08, 4.09, 13.12], [5.31, 1.02, 15.28], [3.54, 4.09, 15.28], [1.77, 1.02, 15.28], [7.08, 4.09, 15.28], [1.77, 5.11, 15.98], [3.54, 2.04, 15.98], [5.31, 5.11, 15.98], [7.08, 2.04, 15.98], [1.77, 5.11, 18.14], [3.54, 2.04, 18.14], [5.31, 5.11, 18.14], [7.08, 2.04, 18.14], [5.31, 1.02, 18.84], [3.54, 4.09, 18.84], [1.77, 1.02, 18.84], [7.08, 4.09, 18.84], [5.31, 1.02, 21.01], [3.54, 4.09, 21.01], [1.77, 1.02, 21.01], [7.08, 4.09, 21.01], [1.77, 5.11, 21.7], [3.54, 2.04, 21.7], [5.31, 5.11, 21.7], [7.08, 2.04, 21.7], [1.77, 5.14, 23.87], [3.58, 2.06, 23.87], [5.34, 5.13, 23.82], [7.03, 2.02, 23.86], [5.3, 1.03, 24.73], [3.57, 4.13, 24.51], [1.77, 1.08, 24.48], [-0.0, 4.07, 24.51], [5.28, 1.01, 26.97], [3.64, 4.2, 26.64], [1.79, 1.04, 26.65], [7.07, 4.0, 26.63], [1.75, 4.96, 27.42], [3.45, 2.22, 27.45], [5.43, 5.16, 27.33], [0.15, 2.06, 27.63], [1.89, 3.16, 28.82], [5.34, 11.22, 6.81], [0.0, 8.21, 6.8], [1.74, 11.22, 6.8], [1.58, 7.03, 7.42], [0.0, 10.22, 7.38], [5.51, 7.04, 7.42], [3.54, 10.44, 7.42], [1.78, 7.16, 9.57], [7.08, 10.22, 9.6], [5.3, 7.16, 9.57], [3.54, 10.2, 9.57], [5.33, 11.23, 10.25], [0.0, 8.2, 10.25], [1.75, 11.23, 10.25], [3.54, 8.17, 10.27], [5.31, 11.24, 12.42], [0.0, 8.18, 12.42], [1.77, 11.24, 12.42], [3.54, 8.18, 12.42], [1.77, 7.15, 13.12], [7.08, 10.22, 13.12], [5.31, 7.15, 13.12], [3.54, 10.22, 13.12], [1.77, 7.15, 15.28], [7.08, 10.22, 15.28], [5.31, 7.15, 15.28], [3.54, 10.22, 15.28], [5.31, 11.24, 15.98], [0.0, 8.18, 15.98], [1.77, 11.24, 15.98], [3.54, 8.18, 15.98], [5.31, 11.24, 18.14], [0.0, 8.18, 18.14], [1.77, 11.24, 18.14], [3.54, 8.18, 18.14], [1.77, 7.15, 18.84], [7.08, 10.22, 18.84], [5.31, 7.15, 18.84], [3.54, 10.22, 18.84], [1.77, 7.15, 21.01], [7.08, 10.22, 21.01], [5.31, 7.15, 21.01], [3.54, 10.22, 21.01], [5.31, 11.24, 21.7], [0.0, 8.18, 21.7], [1.77, 11.24, 21.7], [3.54, 8.18, 21.7], [5.29, 11.28, 23.87], [0.02, 8.16, 23.86], [1.78, 11.26, 23.87], [3.5, 8.13, 23.86], [1.75, 7.15, 24.72], [7.05, 10.21, 24.46], [5.31, 7.16, 24.54], [3.56, 10.17, 24.49], [1.72, 7.16, 26.95], [7.06, 10.28, 26.63], [5.33, 7.17, 26.66], [3.5, 10.14, 26.67], [5.24, 11.1, 27.51], [6.96, 8.3, 27.53], [1.78, 11.26, 26.88], [3.68, 8.15, 27.63], [5.36, 9.31, 28.87], [0.11, 2.16, 49.03], [2.28, 4.67, 49.2], [3.64, 8.88, 48.92], [3.49, 11.45, 48.41], [0.19, 5.31, 48.68], [1.27, 7.51, 48.3], [4.65, 1.29, 48.51], [6.06, 8.78, 47.98], [2.22, 8.81, 48.1], [5.82, 2.43, 48.2], [2.47, 2.67, 48.25], [1.3, 10.15, 48.35], [5.2, 3.94, 48.17], [3.65, 6.07, 48.14], [0.09, 12.2, 47.73], [6.28, 2.08, 46.66], [5.71, 6.78, 46.93], [2.71, 8.73, 46.53], [5.14, 10.88, 46.75], [2.19, 0.27, 46.69], [0.9, 4.64, 46.34], [4.37, 1.1, 45.59], [0.89, 7.16, 45.61], [2.97, 3.06, 45.64], [6.77, 9.29, 45.4], [5.59, 4.41, 45.53], [5.77, 10.57, 45.25], [2.13, 4.42, 45.31], [2.09, 10.55, 45.07], [3.16, 5.68, 45.44], [6.61, 11.89, 44.84], [4.35, 7.72, 44.92], [0.79, 1.74, 44.87], [4.66, 10.21, 44.1], [5.72, 2.53, 43.92], [1.49, 4.24, 43.8], [6.42, 6.49, 43.77], [2.19, 8.2, 43.65], [3.24, 0.51, 43.47], [3.5, 2.95, 42.68], [7.04, 9.06, 42.69], [1.42, 10.99, 42.68], [4.59, 5.07, 42.36], [5.74, 0.16, 42.42], [2.15, 0.12, 42.32], [5.7, 6.25, 42.33], [2.2, 6.22, 42.22], [1.05, 1.31, 42.28], [4.96, 7.65, 41.96], [3.5, 9.58, 41.95], [7.04, 3.43, 41.96], [6.78, 5.86, 41.17], [5.74, 10.44, 41.0], [2.88, 12.15, 40.87], [5.03, 2.14, 40.84], [2.18, 3.85, 40.72], [1.13, 8.43, 40.55], [4.41, 4.71, 39.76], [0.87, 10.86, 39.76], [2.95, 6.64, 39.75], [6.85, 0.71, 39.43], [5.71, 8.08, 39.5], [5.75, 1.9, 39.4], [2.22, 8.04, 39.39], [2.17, 1.86, 39.3], [3.32, 9.22, 39.35], [6.5, 3.3, 39.03], [4.41, 11.34, 39.03], [0.87, 5.23, 39.02], [4.66, 1.51, 38.24], [5.72, 6.09, 38.07], [1.49, 7.8, 37.95], [6.42, 10.05, 37.92], [2.19, 11.76, 37.79], [3.24, 4.08, 37.62], [3.5, 6.51, 36.83], [7.04, 0.36, 36.84], [1.42, 2.29, 36.83], [4.59, 8.63, 36.5], [5.74, 3.73, 36.56], [2.15, 3.69, 36.46], [5.7, 9.82, 36.47], [2.2, 9.78, 36.37], [1.05, 4.87, 36.43], [4.96, 11.21, 36.11], [3.5, 0.88, 36.1], [7.04, 7.0, 36.1], [6.78, 9.43, 35.31], [5.74, 1.74, 35.14], [2.88, 3.45, 35.02], [5.03, 5.7, 34.99], [2.17, 7.49, 34.93], [1.08, 11.98, 34.51], [4.36, 8.25, 33.9], [0.84, 2.19, 33.88], [3.07, 10.32, 33.95], [6.7, 4.25, 33.4], [5.63, 11.68, 33.7], [5.73, 5.54, 33.51], [2.27, 11.63, 33.44], [2.05, 5.49, 33.39], [3.28, 0.65, 33.4], [6.58, 6.9, 33.26], [4.46, 2.78, 33.19], [0.9, 8.88, 33.23], [4.54, 5.4, 32.4], [5.73, 9.64, 32.17], [1.72, 11.31, 31.92], [6.37, 1.2, 32.14], [2.2, 3.22, 32.03], [2.85, 7.92, 31.98], [3.72, 10.0, 30.84], [0.14, 3.9, 30.68], [1.36, 5.99, 30.93], [4.7, 12.15, 30.45], [5.84, 7.28, 30.66], [2.14, 7.37, 30.6], [5.71, 1.15, 30.64], [2.42, 1.3, 30.69], [1.12, 8.55, 30.11], [4.87, 2.52, 30.48], [3.56, 4.57, 30.25], [6.97, 10.65, 30.35], [7.02, 0.99, 29.63], [5.76, 5.28, 29.36], [3.37, 7.11, 29.56]], "largest_force_eV_per_A": 0.052}, "notes_on_the_results": {"warnings": ["InN's bare levels, and so the dipole, are those of its partly filled plane, and may be far from a real surface's. So may the line-up, where the crystals hardly bond.", "r²SCAN all but closes InN's gap, so its edges are less sure.", "Sr₃SiO₅'s bare levels, and so the dipole, are those of its partly filled plane, and may be far from a real surface's. So may the line-up, where the crystals hardly bond.", "The joined cell has next to no gap in r²SCAN, so the offsets depend on how the states there are filled.", "The joined cell has rearranged, moving an atom of N in InN by 2.3 Å, and another search could end elsewhere.", "Alone, the slab of InN has rearranged, moving an atom of N by 2.2 Å, much as in the joined cell. Its bare levels are that slab's, and the work is measured against it.", "Alone, the slab of Sr₃SiO₅ has rearranged, moving an atom of O by 1.2 Å. Its bare levels are that slab's, and the work is measured against it.", "The comparison with measurements had no search of the whole zone, and took every spin–orbit shift from r²SCAN, so it doesn't test how the edges of InN are found here."], "why_null": "Values of bare_ionisation_energy_eV and bare_electron_affinity_eV that aren't known to be sound are left out."}, "run_times": ["structure search with the learned potential PET-MAD and D3 (254 atoms): 769 s on 16 vCPUs (AMD EPYC).", "r²SCAN+rVV10 potentials and edges of a bulk crystal in our DFT code, 2 runs (4 to 36 atoms): 4 to 10 s each on 16 vCPUs (AMD EPYC).", "HSE06 band edges of a bulk crystal in our DFT code (4 atoms): 6 s on 16 vCPUs (AMD EPYC).", "HSE06 band edges of a bulk crystal in our DFT code (36 atoms): 8 s on 60 vCPUs (AMD EPYC).", "r²SCAN+rVV10 relaxation of a slab in our DFT code, 7 runs (126 to 254 atoms): 84 to 1,452 s each on 16 vCPUs (AMD EPYC, Intel Xeon).", "r²SCAN+rVV10 single point of a slab in our DFT code, 7 runs (126 to 254 atoms): 97 to 729 s each on 16 vCPUs (AMD EPYC, Intel Xeon).", "HSE06 band edges of InN, at listed points and over the zone, in our DFT code (4 atoms): 10 s on 16 vCPUs (AMD EPYC).", "HSE06 band edges of InN over the zone, without and with spin–orbit coupling, each started from r²SCAN, in our DFT code (4 atoms): 100 s on 16 vCPUs (Intel Xeon).", "HSE06 band edges of Sr₃SiO₅, at listed points and over the zone, in our DFT code (36 atoms): 29 s on 16 vCPUs (AMD EPYC)."]}